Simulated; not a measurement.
{"series": "Rh clusters on monolayer 1T-PtSe₂", "what_changes": "the number of atoms", "about": "These values are gathered from the members' own records, and the series may have further members that aren't given here. A pair of members is compared in the methods that have both. The methods disagree on it if two put it in opposite orders, each by more than any stated margin, and it's otherwise too close to tell if one is within that margin. Signs are counted likewise. A percentage is null where the mean size is within the margin. Agreement between methods doesn't show that they're right.", "quantities": [{"quantity": "heaped less flat, for the whole cluster (positive if flat is lower), in eV", "methods_and_checks": ["Slab DFT in our DFT code, on the lowest flat and heaped clusters that a search with learned potentials and DFT found. Each semilocal method relaxed those, and any hybrid's or VASP's values are single points. A positive binding is a gain. One that breaks or much stretches a bond of the slab counts as reacted, and is used only where no other was found, or where most clusters react. A cluster is heaped if an atom sits on top of others, or stands over 1.2 Å above one and clearly further from the slab, so an upright one counts. Any other is called flat, and can be tilted, puckered or even three-dimensional. Either may be a saddle. This method missed our own marks against measurements. In r²SCAN+rVV10, dimers' binding on metals had a median error of 47% (0.09 eV; always guessing the measured median gives 34%), too strong in 6 of 14, with the right sign in 10 of 11 changes over 0.1 eV. Lone atoms' binding, nearly all on metals, had a median error of 26% (0.53 eV; always guessing the measured median gives 15%), too strong in 21 of 26, with the right sign in 48 of 62 changes over 0.1 eV. Whether the flat cluster of six is the lower gave the observed wetting in 50 of 59 pairs, and wrongly said 'wets' in 9 and 'does not wet' in 0, while guessing that metals alone are wetted gets 50. No nitride, silica or passivated face was among these. The search can miss a form's lowest cluster, and the slab, its mesh or a sheet's cell can be too small. A search of twice the effort from another seed, on 25 random pairs whose surface mostly stays intact, ended over 0.1 eV lower for 8 of 129 structures and as much higher for 1 (by at most 1.2 eV, or 11% of that one's binding against free atoms). It found 6 forms that the first hadn't, and missed 3. With a denser mesh (and a metal one layer thicker) or a wider sheet, the binding per atom of 12 clusters of four against free atoms moved by at most 0.09 eV (2%). Heaped less flat moved by at most 0.11 eV (10% of its mean size), but for one case whose new search missed the lowest heap, by 2.0 eV."], "members": [{"member": "2 atoms", "note": "A reacted structure lies 1.6 eV lower in r²SCAN+rVV10. Its own record lists doubts.", "r²SCAN+rVV10": 1.39, "HSE06+D3(BJ)": 1.36}, {"member": "3 atoms", "note": "Its flat form's atoms differ in height by 0.9 Å, so that form isn't a level layer. A reacted structure lies 2.7 eV lower in r²SCAN+rVV10. Its own record lists doubts.", "r²SCAN+rVV10": 0.29, "PBEsol": 0.35, "rev-vdW-DF2": 0.36}, {"member": "4 atoms", "note": "Its flat form's atoms differ in height by 0.8 Å, so that form isn't a level layer. A reacted structure lies 2.5 eV lower in r²SCAN+rVV10. Its own record lists doubts.", "r²SCAN+rVV10": -0.38, "PBEsol": -0.46, "rev-vdW-DF2": -0.32, "HSE06+D3(BJ)": -0.44}, {"member": "5 atoms", "note": "Its flat form's atoms differ in height by 1.1 Å, so that form isn't a level layer. A reacted structure lies 2.6 eV lower in r²SCAN+rVV10. Its own record lists doubts.", "r²SCAN+rVV10": -0.84, "PBEsol": -0.5, "rev-vdW-DF2": -0.56}, {"member": "6 atoms", "note": "Its flat form's atoms differ in height by 0.9 Å, so that form isn't a level layer. A reacted structure lies 4.4 eV lower in r²SCAN+rVV10. Its own record lists doubts.", "r²SCAN+rVV10": -0.45, "PBEsol": -0.79, "rev-vdW-DF2": -0.72, "HSE06+D3(BJ)": -0.19}], "agreement": {"margin": 0.05, "all methods": {"on_each_member's_sign": {"agree": 5, "disagree": 0}, "on_each_pair's_order": {"agree": 5, "disagree": 2, "too_close_to_tell": 1}}, "PBEsol against r²SCAN+rVV10": {"on_each_member's_sign": {"agree": 4, "disagree": 0}, "on_each_pair's_order": {"agree": 4, "disagree": 1, "too_close_to_tell": 1}, "mean_difference": -0.005, "mean_absolute_difference_as_percent_of_the_mean_size": 41.8, "mean_absolute_difference_in_changes_between_members_as_percent_of_their_mean_size": 63.0}, "rev-vdW-DF2 against r²SCAN+rVV10": {"on_each_member's_sign": {"agree": 4, "disagree": 0}, "on_each_pair's_order": {"agree": 5, "disagree": 1}, "mean_difference": 0.035, "mean_absolute_difference_as_percent_of_the_mean_size": 34.7, "mean_absolute_difference_in_changes_between_members_as_percent_of_their_mean_size": 48.0}, "HSE06+D3(BJ) against r²SCAN+rVV10": {"on_each_member's_sign": {"agree": 3, "disagree": 0}, "on_each_pair's_order": {"agree": 2, "disagree": 1}, "mean_difference": 0.0567, "mean_absolute_difference_as_percent_of_the_mean_size": 15.8, "mean_absolute_difference_in_changes_between_members_as_percent_of_their_mean_size": 17.4}}}, {"quantity": "binding of the last atom, against a lone adatom, in eV", "methods_and_checks": ["Slab DFT in our DFT code, on the lowest flat and heaped clusters that a search with learned potentials and DFT found. Each semilocal method relaxed those, and any hybrid's or VASP's values are single points. A positive binding is a gain. One that breaks or much stretches a bond of the slab counts as reacted, and is used only where no other was found, or where most clusters react. A cluster is heaped if an atom sits on top of others, or stands over 1.2 Å above one and clearly further from the slab, so an upright one counts. Any other is called flat, and can be tilted, puckered or even three-dimensional. Either may be a saddle. This method missed our own marks against measurements. In r²SCAN+rVV10, dimers' binding on metals had a median error of 47% (0.09 eV; always guessing the measured median gives 34%), too strong in 6 of 14, with the right sign in 10 of 11 changes over 0.1 eV. Lone atoms' binding, nearly all on metals, had a median error of 26% (0.53 eV; always guessing the measured median gives 15%), too strong in 21 of 26, with the right sign in 48 of 62 changes over 0.1 eV. Whether the flat cluster of six is the lower gave the observed wetting in 50 of 59 pairs, and wrongly said 'wets' in 9 and 'does not wet' in 0, while guessing that metals alone are wetted gets 50. No nitride, silica or passivated face was among these. The search can miss a form's lowest cluster, and the slab, its mesh or a sheet's cell can be too small. A search of twice the effort from another seed, on 25 random pairs whose surface mostly stays intact, ended over 0.1 eV lower for 8 of 129 structures and as much higher for 1 (by at most 1.2 eV, or 11% of that one's binding against free atoms). It found 6 forms that the first hadn't, and missed 3. With a denser mesh (and a metal one layer thicker) or a wider sheet, the binding per atom of 12 clusters of four against free atoms moved by at most 0.09 eV (2%). Heaped less flat moved by at most 0.11 eV (10% of its mean size), but for one case whose new search missed the lowest heap, by 2.0 eV."], "members": [{"member": "2 atoms", "note": "A reacted structure lies 1.6 eV lower in r²SCAN+rVV10. Its own record lists doubts.", "r²SCAN+rVV10": 0.32, "HSE06+D3(BJ)": 0.54}, {"member": "3 atoms", "note": "Its flat form's atoms differ in height by 0.9 Å, so that form isn't a level layer. A reacted structure lies 2.7 eV lower in r²SCAN+rVV10. Its own record lists doubts.", "r²SCAN+rVV10": 0.85}, {"member": "4 atoms", "note": "Its flat form's atoms differ in height by 0.8 Å, so that form isn't a level layer. A reacted structure lies 2.5 eV lower in r²SCAN+rVV10. Its own record lists doubts.", "r²SCAN+rVV10": 1.22, "PBEsol": 1.42, "rev-vdW-DF2": 1.15}, {"member": "5 atoms", "note": "Its flat form's atoms differ in height by 1.1 Å, so that form isn't a level layer. A reacted structure lies 2.6 eV lower in r²SCAN+rVV10. Its own record lists doubts.", "r²SCAN+rVV10": 1.19, "PBEsol": 1.02, "rev-vdW-DF2": 1.1}, {"member": "6 atoms", "note": "Its flat form's atoms differ in height by 0.9 Å, so that form isn't a level layer. A reacted structure lies 4.4 eV lower in r²SCAN+rVV10. Its own record lists doubts.", "r²SCAN+rVV10": 1.11, "PBEsol": 1.36, "rev-vdW-DF2": 1.24}], "agreement": {"margin": 0.05, "all methods": {"on_each_member's_sign": {"agree": 4, "disagree": 0}, "on_each_pair's_order": {"agree": 0, "disagree": 2, "too_close_to_tell": 1}}, "PBEsol against r²SCAN+rVV10": {"on_each_member's_sign": {"agree": 3, "disagree": 0}, "on_each_pair's_order": {"agree": 1, "disagree": 1, "too_close_to_tell": 1}, "mean_difference": 0.0933, "mean_absolute_difference_as_percent_of_the_mean_size": 17.6, "mean_absolute_difference_in_changes_between_members_as_percent_of_their_mean_size": 381.8}, "rev-vdW-DF2 against r²SCAN+rVV10": {"on_each_member's_sign": {"agree": 3, "disagree": 0}, "on_each_pair's_order": {"agree": 0, "disagree": 2, "too_close_to_tell": 1}, "mean_difference": -0.01, "mean_absolute_difference_as_percent_of_the_mean_size": 8.2, "mean_absolute_difference_in_changes_between_members_as_percent_of_their_mean_size": 200.0}}}, {"quantity": "energy per atom over the bulk metal, in eV", "methods_and_checks": ["Slab DFT in our DFT code, on the lowest flat and heaped clusters that a search with learned potentials and DFT found. Each semilocal method relaxed those, and any hybrid's or VASP's values are single points. A positive binding is a gain. One that breaks or much stretches a bond of the slab counts as reacted, and is used only where no other was found, or where most clusters react. A cluster is heaped if an atom sits on top of others, or stands over 1.2 Å above one and clearly further from the slab, so an upright one counts. Any other is called flat, and can be tilted, puckered or even three-dimensional. Either may be a saddle. This method missed our own marks against measurements. In r²SCAN+rVV10, dimers' binding on metals had a median error of 47% (0.09 eV; always guessing the measured median gives 34%), too strong in 6 of 14, with the right sign in 10 of 11 changes over 0.1 eV. Lone atoms' binding, nearly all on metals, had a median error of 26% (0.53 eV; always guessing the measured median gives 15%), too strong in 21 of 26, with the right sign in 48 of 62 changes over 0.1 eV. Whether the flat cluster of six is the lower gave the observed wetting in 50 of 59 pairs, and wrongly said 'wets' in 9 and 'does not wet' in 0, while guessing that metals alone are wetted gets 50. No nitride, silica or passivated face was among these. The search can miss a form's lowest cluster, and the slab, its mesh or a sheet's cell can be too small. A search of twice the effort from another seed, on 25 random pairs whose surface mostly stays intact, ended over 0.1 eV lower for 8 of 129 structures and as much higher for 1 (by at most 1.2 eV, or 11% of that one's binding against free atoms). It found 6 forms that the first hadn't, and missed 3. With a denser mesh (and a metal one layer thicker) or a wider sheet, the binding per atom of 12 clusters of four against free atoms moved by at most 0.09 eV (2%). Heaped less flat moved by at most 0.11 eV (10% of its mean size), but for one case whose new search missed the lowest heap, by 2.0 eV."], "members": [{"member": "2 atoms", "note": "A reacted structure lies 1.6 eV lower in r²SCAN+rVV10. Its own record lists doubts.", "r²SCAN+rVV10": 2.62}, {"member": "3 atoms", "note": "Its flat form's atoms differ in height by 0.9 Å, so that form isn't a level layer. A reacted structure lies 2.7 eV lower in r²SCAN+rVV10. Its own record lists doubts.", "r²SCAN+rVV10": 2.39, "PBEsol": 2.39, "rev-vdW-DF2": 2.3}, {"member": "4 atoms", "note": "Its flat form's atoms differ in height by 0.8 Å, so that form isn't a level layer. A reacted structure lies 2.5 eV lower in r²SCAN+rVV10. Its own record lists doubts.", "r²SCAN+rVV10": 2.18, "PBEsol": 2.13, "rev-vdW-DF2": 2.1}, {"member": "5 atoms", "note": "Its flat form's atoms differ in height by 1.1 Å, so that form isn't a level layer. A reacted structure lies 2.6 eV lower in r²SCAN+rVV10. Its own record lists doubts.", "r²SCAN+rVV10": 2.07, "PBEsol": 2.05, "rev-vdW-DF2": 2.0}, {"member": "6 atoms", "note": "Its flat form's atoms differ in height by 0.9 Å, so that form isn't a level layer. A reacted structure lies 4.4 eV lower in r²SCAN+rVV10. Its own record lists doubts.", "r²SCAN+rVV10": 2.0, "PBEsol": 1.94, "rev-vdW-DF2": 1.9}], "agreement": {"margin": 0.04, "all methods": {"on_each_member's_sign": {"agree": 4, "disagree": 0}, "on_each_pair's_order": {"agree": 6, "disagree": 0}}, "PBEsol against r²SCAN+rVV10": {"on_each_member's_sign": {"agree": 4, "disagree": 0}, "on_each_pair's_order": {"agree": 6, "disagree": 0}, "mean_difference": -0.0325, "mean_absolute_difference_as_percent_of_the_mean_size": 1.5, "mean_absolute_difference_in_changes_between_members_as_percent_of_their_mean_size": 16.4}, "rev-vdW-DF2 against r²SCAN+rVV10": {"on_each_member's_sign": {"agree": 4, "disagree": 0}, "on_each_pair's_order": {"agree": 6, "disagree": 0}, "mean_difference": -0.085, "mean_absolute_difference_as_percent_of_the_mean_size": 3.9, "mean_absolute_difference_in_changes_between_members_as_percent_of_their_mean_size": 7.8}}}]}